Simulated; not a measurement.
{"formula": "La5RuSi2", "space_group": "Pbam", "property": "plasma frequency and Fermi velocity", "method": {"name": "r²SCAN", "program": "The DFT code and BoltzTraP2 26.3.1", "known_error": "In our tests on 28 metals, its plasma frequencies missed the measured ones by 13% in the median and were mostly too high, most of all in the magnets Fe and FeSn, at 1.7 and 2.6 times the measured."}, "notes": ["BoltzTraP2 interpolated the bands from 566 irreducible k-points. The sums over the Fermi surface are at 300 K, without spin–orbit coupling. The plasma frequency is Drude's, unscreened. All electrons are taken to have one mean free path λ, which isn't calculated. Correlations that make electrons heavier are left out."], "structure": {"cell": {"a": 8.073, "b": 12.158, "c": 4.655}, "sites": [["La", "2a", 0, 0, 0], ["La", "4g", 0.1363, 0.2964, 0], ["La", "4h", 0.1968, 0.5708, 0.5], ["Ru", "2c", 0, 0.5, 0], ["Si", "4h", 0.0794, 0.8313, 0.5]], "relaxed_in": "r²SCAN", "starting_structure": "a guess, made by putting other elements into another crystal's structure, and relaxing or resizing it with learned potentials"}, "values": {"plasma_frequency_eV": 2.15, "rms_fermi_velocity_1e5_m_per_s": 2.38, "resistivity_times_mean_free_path_1e-16_ohm_m2": 27.5, "lowest_plasma_frequency_eV": 1.99, "highest_plasma_frequency_eV": 2.4, "resistivity_times_mean_free_path_along_best_axis_1e-16_ohm_m2": 22.1, "resistivity_times_mean_free_path_along_worst_axis_1e-16_ohm_m2": 32.0}, "ground_state": {"method": "r²SCAN", "program": "dft", "energy_above_hull_meV_per_atom": 0, "magnetic_order": "none"}, "notes_on_the_results": {"notes": ["The plasma frequency is 2.40 eV along c, 2.05 along b and 1.99 along a, with a root mean square of 2.15. On their own k-mesh, these sums have 0.90 states per eV and atom at the Fermi level.", "The resistivity times λ is 22.1 × 10⁻¹⁶ Ω m² along c, 30.8 along b and 32.0 along a, with a harmonic mean of 27.5."]}, "run_times": {"this_property": ["r²SCAN single point with band energies, 7 runs (16 atoms, 120 k-points): from 12 s (bands at 40 k-points) to 69 s (bands at 320 k-points) on 16 vCPUs (AMD EPYC), summing to 4.4 min.", "BoltzTraP2, band interpolation and Boltzmann transport, 4 runs (16 atoms, 9 bands): from 2 s (40 irreducible k-points) to 5 s (566 irreducible k-points) on 4 vCPUs (AMD EPYC), summing to 14 s.", "Together these used 71 vCPU-minutes."]}}